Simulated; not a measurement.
{"formula": "CsCmS4", "space_group": "P4/nbm", "property": "Bader charges", "method": {"name": "r²SCAN+rVV10, with Bader's analysis of the density", "program": "our DFT code", "known_error": "In our tests on over 100 crystals, our DFT code's and VASP's mean charges of an element differed by 0.01 e in the median, and by about 0.3 e at most, in perchlorates, where our DFT code's match a calculation with all the electrons."}, "notes": ["A Bader charge is not an oxidation state: in a salt it's usually smaller, and in an alloy it also counts how the atoms share the space.", "Our own script averages the atoms' charges, and gives any maximum of the density on a bond between two like atoms of a non-metal or metalloid to those atoms.", "The values leave out spin–orbit coupling.", "The remaining notes are on the crystal's structure and ground state.", "Nearly all the compounds of Cm from which the hull is built are copies of like elements' compounds, so a missing competing phase is likelier than usual.", "The gap in r²SCAN+rVV10 is typically 20 to 30% too narrow, by our tests.", "r²SCAN+rVV10 can choose the wrong magnetic order, or give one to a crystal that really has none."], "values": {"mean_charges_e": {"Cs": 0.81, "Cm": 1.83, "S": -0.66}, "mean_basin_volumes_Å3": {"Cs": 37.0, "Cm": 18.8, "S": 24.8}}, "structure": {"origin_choice": 2, "cell": {"a": 6.015, "c": 8.611}, "sites": [["Cs", "2a", 0.25, 0.25, 0], ["Cm", "2b", 0.25, 0.25, 0.5], ["S", "8m", 0.1263, 0.8737, 0.3087]], "relaxed_in": "r²SCAN+rVV10", "starting_structure": "a guess, made by putting other elements into another crystal's structure, with its cell estimated from like compounds, by learned potentials and a fit to DFT's volumes"}, "ground_state": {"method": "r²SCAN+rVV10", "program": "our DFT code", "energy_above_hull_meV_per_atom": 9, "magnetic_order": "antiferromagnetic"}, "run_times": {"this_property": ["Our DFT code, r²SCAN+rVV10 single point with Bader charges (12 atoms, 108 k-points, spin-polarised): 84 s on 4 vCPUs (Intel Xeon)."]}}